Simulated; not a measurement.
{"formula": "Ag2SiTe3", "space_group": "Cc", "property": "a calculation that gave no result", "of": {"calculation": "a switching path"}, "method": {"name": "a switching path, for the crystal as relaxed in r²SCAN+rVV10", "program": "The DFT code for the ground state"}, "notes": ["The remaining notes are on the crystal's structure and ground state.", "r²SCAN+rVV10 puts Cu's and Ag's filled d levels too high, so such a compound's gap is typically 0.6 to 1.1 eV too narrow, and can close.", "With spin–orbit coupling a gap in r²SCAN+rVV10 is usually too narrow, so it needn't be nearer the real one than the gap without."], "structure": {"cell": {"a": 7.431, "b": 13.48, "c": 7.399, "beta": 105.87}, "sites": [["Ag", "4a", 0, 0.0958, 0], ["Ag", "4a", 0.0325, 0.2654, 0.5385], ["Si", "4a", 0.0421, 0.42, 0.0421], ["Te", "4a", 0.3884, 0.4161, 0.1143], ["Te", "4a", 0.3988, 0.0695, 0.1777], ["Te", "4a", 0.4135, 0.2321, 0.6507]], "relaxed_in": "r²SCAN+rVV10", "starting_structure": "a guess, made by putting other elements into another crystal's structure, and relaxing or resizing it with learned potentials"}, "ground_state": {"method": "r²SCAN+rVV10", "program": "dft", "energy_above_hull_meV_per_atom": 21, "magnetic_order": "none"}, "notes_on_the_results": {"notes": ["The polarisation would be the change from a reference, a non-polar structure halfway to the reversed crystal, and each one that DFT was given couldn't be relaxed, or changed too far as it relaxed. The search found only far references, which take a large shear, or a shift of over 1.2 Å for some atom or 0.56 Å as a root mean square. A real crystal may well not switch by so long a route. Of six far references that were found, DFT was given only the nearest two.", "The remaining notes are on the crystal's structure and ground state.", "Another structure of this formula, one built by analogy with a form of Ag₂SiS₃, in space group P2_1/c, lies 6 meV per atom below the crystal."]}, "run_times": {"this_calculation": ["The learned potential PET-OMat, screening of polarisation-switching paths (12 atoms, 6 paths): 48 s on 4 vCPUs (AMD EPYC).", "r²SCAN+rVV10 relaxation, 5 runs (12 atoms): from 27 s (135 k-points, 8 steps) to 79 s (4×4×4 k-mesh, 28 steps) on 16 vCPUs (AMD EPYC), summing to 3.2 min.", "r²SCAN+rVV10 single point (12 atoms, 150 k-points): 13 s on 16 vCPUs (AMD EPYC).", "Together these used 58 vCPU-minutes."]}}